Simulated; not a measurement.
{"series": "O replaced by 2 F, on bare tetragonal SrTiO₃(001), TiO₂-ended", "what_changes": "the coverage", "about": "These values are gathered from the members' own records, and the series may have further members that aren't given here. A pair of members is compared in the methods that have both. The methods disagree on it if two put it in opposite orders, each by more than any stated margin, and it's otherwise too close to tell if one is within that margin. Signs are counted likewise. A percentage is null where the mean size is within the margin. Agreement between methods doesn't show that they're right.", "quantities": [{"quantity": "the mean energy of O(surface) + 2 HF(g) → 2 F(surface) + H₂O(g), in eV", "methods_and_checks": ["r²SCAN+rVV10, on the lowest structures that a search on learned potentials and DFT's relaxations found. A mean or a change counts from the starting surface. RPBE, rev-vdW-DF2 and HSE06 are single points on the r²SCAN+rVV10 structures and lattice, and of those only rev-vdW-DF2 has dispersion. The cell keeps the untreated lattice, so a modified layer can be strained. Energies have no zero-point, thermal or spin–orbit terms, and none is a barrier. These values haven't been checked against measurements."], "members": [{"member": "0.8 per nm², or 1/4 for each (1×1) cell of the unreconstructed face (a tetragonal cell, with twice the cubic one's area)", "note": "The added atoms lie on the surface, and break none of its back bonds.", "r²SCAN+rVV10": -2.62, "RPBE": -2.17, "rev-vdW-DF2": -2.35, "HSE06": -2.46}, {"member": "2.5 per nm², or 3/4 for each (1×1) cell of the unreconstructed face (a tetragonal cell, with twice the cubic one's area)", "note": "The added atoms lie on the surface, and break none of its back bonds.", "r²SCAN+rVV10": -2.55, "RPBE": -2.1, "rev-vdW-DF2": -2.29, "HSE06": -2.38}, {"member": "5.0 per nm², or 3/2 for each (1×1) cell of the unreconstructed face (a tetragonal cell, with twice the cubic one's area)", "note": "Back bonds broken in the cell, besides those of the atoms that were exchanged: 4. Added atoms that lie beneath a neighbour: 5. Atoms other than H, N, O, S and halogens that lie over 1.2 Å from the starting places that they best match: 1 Sr (up to 3.5 Å; 1 lifted by over 1.5 Å, and at most 3.5). Its own record lists a doubt.", "r²SCAN+rVV10": -2.44, "RPBE": -2.01, "rev-vdW-DF2": -2.17, "HSE06": -2.29}, {"member": "7.4 per nm², or 9/4 for each (1×1) cell of the unreconstructed face (a tetragonal cell, with twice the cubic one's area)", "note": "Back bonds broken in the cell, besides those of the atoms that were exchanged: 10. Added atoms that lie beneath a neighbour: 6. Atoms other than H, N, O, S and halogens that lie over 1.2 Å from the starting places that they best match: 3 Sr (up to 4.0 Å; 3 lifted by over 1.5 Å, and at most 4.0). These changes count from a shifted, turned or mirrored copy of the starting surface, which is nearer to this structure. Its own record lists a doubt.", "r²SCAN+rVV10": -2.21, "RPBE": -1.9, "rev-vdW-DF2": -1.96, "HSE06": -2.11}, {"member": "9.9 per nm², or 3 for each (1×1) cell of the unreconstructed face (a tetragonal cell, with twice the cubic one's area)", "note": "Back bonds broken in the cell, besides those of the atoms that were exchanged: 35. Added atoms that lie beneath a neighbour: 10. Atoms other than H, N, O, S and halogens that lie over 1.2 Å from the starting places that they best match: 4 Sr (up to 5.2 Å; 4 lifted by over 1.5 Å, and at most 4.1) and 8 Ti (up to 2.9 Å). With so many moved, another matching of the atoms could give far fewer broken and new bonds. New bonds among the surface's own atoms: 14 Ti–O. Its own record lists a doubt.", "r²SCAN+rVV10": -2.13, "RPBE": -1.99, "rev-vdW-DF2": -1.95, "HSE06": -2.07}], "agreement": {"margin": 0.03, "all methods": {"on_each_member's_sign": {"agree": 5, "disagree": 0}, "on_each_pair's_order": {"agree": 8, "disagree": 1, "too_close_to_tell": 1}}, "RPBE against r²SCAN+rVV10": {"on_each_member's_sign": {"agree": 5, "disagree": 0}, "on_each_pair's_order": {"agree": 8, "disagree": 1, "too_close_to_tell": 1}, "mean_difference": 0.356, "mean_absolute_difference_as_percent_of_the_mean_size": 14.9, "mean_absolute_difference_in_changes_between_members_as_percent_of_their_mean_size": 57.6}, "rev-vdW-DF2 against r²SCAN+rVV10": {"on_each_member's_sign": {"agree": 5, "disagree": 0}, "on_each_pair's_order": {"agree": 9, "disagree": 0, "too_close_to_tell": 1}, "mean_difference": 0.246, "mean_absolute_difference_as_percent_of_the_mean_size": 10.3, "mean_absolute_difference_in_changes_between_members_as_percent_of_their_mean_size": 15.2}, "HSE06 against r²SCAN+rVV10": {"on_each_member's_sign": {"agree": 5, "disagree": 0}, "on_each_pair's_order": {"agree": 10, "disagree": 0}, "mean_difference": 0.128, "mean_absolute_difference_as_percent_of_the_mean_size": 5.4, "mean_absolute_difference_in_changes_between_members_as_percent_of_their_mean_size": 21.2}}}, {"quantity": "the rise of the vacuum level over the slab's inside, in eV", "methods_and_checks": [{"for": ["0.8 per nm², or 1/4 for each (1×1) cell of the unreconstructed face (a tetragonal cell, with twice the cubic one's area)", "2.5 per nm², or 3/4 for each (1×1) cell of the unreconstructed face (a tetragonal cell, with twice the cubic one's area)"], "about": "r²SCAN+rVV10, on the lowest structures that a search on learned potentials and DFT's relaxations found. A mean or a change counts from the starting surface. RPBE, rev-vdW-DF2 and HSE06 are single points on the r²SCAN+rVV10 structures and lattice, and of those only rev-vdW-DF2 has dispersion. The cell keeps the untreated lattice, so a modified layer can be strained. Energies have no zero-point, thermal or spin–orbit terms, and none is a barrier. These values haven't been checked against measurements."}, {"for": ["5.0 per nm², or 3/2 for each (1×1) cell of the unreconstructed face (a tetragonal cell, with twice the cubic one's area)", "7.4 per nm², or 9/4 for each (1×1) cell of the unreconstructed face (a tetragonal cell, with twice the cubic one's area)", "9.9 per nm², or 3 for each (1×1) cell of the unreconstructed face (a tetragonal cell, with twice the cubic one's area)"], "about": "r²SCAN+rVV10, on the lowest structures that a search on learned potentials and DFT's relaxations found. A mean or a change counts from the starting surface. RPBE, rev-vdW-DF2 and HSE06 are single points on the r²SCAN+rVV10 structures and lattice, and of those only rev-vdW-DF2 has dispersion. The cell keeps the untreated lattice, so a modified layer can be strained. Energies have no zero-point, thermal or spin–orbit terms, and none is a barrier. These values haven't been checked against measurements. A rebuilt layer's shift of levels depends on the structure that its search ended in, which all the methods share. In 76 such layers a second search moved it by a mean 22% (0.24 eV) in r²SCAN+rVV10, and by up to 2 eV, with a change of sign. It moved 78 plain overlayers' shifts by a mean 4%, and seven of those by 0.05 to 0.5 eV."}], "members": [{"member": "0.8 per nm², or 1/4 for each (1×1) cell of the unreconstructed face (a tetragonal cell, with twice the cubic one's area)", "r²SCAN+rVV10": 0.41, "RPBE": 0.41, "rev-vdW-DF2": 0.39, "HSE06": 0.45}, {"member": "2.5 per nm², or 3/4 for each (1×1) cell of the unreconstructed face (a tetragonal cell, with twice the cubic one's area)", "r²SCAN+rVV10": 1.11, "RPBE": 1.09, "rev-vdW-DF2": 1.04, "HSE06": 1.21}, {"member": "5.0 per nm², or 3/2 for each (1×1) cell of the unreconstructed face (a tetragonal cell, with twice the cubic one's area)", "note": "Its own record lists a doubt.", "r²SCAN+rVV10": 0.68, "RPBE": 0.67, "rev-vdW-DF2": 0.59, "HSE06": 0.8}, {"member": "7.4 per nm², or 9/4 for each (1×1) cell of the unreconstructed face (a tetragonal cell, with twice the cubic one's area)", "note": "Its own record lists a doubt.", "r²SCAN+rVV10": -0.02, "RPBE": 0.0, "rev-vdW-DF2": -0.07, "HSE06": 0.08}, {"member": "9.9 per nm², or 3 for each (1×1) cell of the unreconstructed face (a tetragonal cell, with twice the cubic one's area)", "note": "Its own record lists a doubt.", "r²SCAN+rVV10": 0.8, "RPBE": 0.77, "rev-vdW-DF2": 0.7, "HSE06": 0.93}], "agreement": {"margin": 0.03, "all methods": {"on_each_member's_sign": {"agree": 4, "disagree": 1}, "on_each_pair's_order": {"agree": 10, "disagree": 0}}, "RPBE against r²SCAN+rVV10": {"on_each_member's_sign": {"agree": 4, "disagree": 0, "too_close_to_tell": 1}, "on_each_pair's_order": {"agree": 10, "disagree": 0}, "mean_difference": -0.008, "mean_absolute_difference_as_percent_of_the_mean_size": 2.6, "mean_absolute_difference_in_changes_between_members_as_percent_of_their_mean_size": 4.5}, "rev-vdW-DF2 against r²SCAN+rVV10": {"on_each_member's_sign": {"agree": 4, "disagree": 0, "too_close_to_tell": 1}, "on_each_pair's_order": {"agree": 10, "disagree": 0}, "mean_difference": -0.066, "mean_absolute_difference_as_percent_of_the_mean_size": 10.9, "mean_absolute_difference_in_changes_between_members_as_percent_of_their_mean_size": 7.5}, "HSE06 against r²SCAN+rVV10": {"on_each_member's_sign": {"agree": 4, "disagree": 0, "too_close_to_tell": 1}, "on_each_pair's_order": {"agree": 10, "disagree": 0}, "mean_difference": 0.098, "mean_absolute_difference_as_percent_of_the_mean_size": 16.2, "mean_absolute_difference_in_changes_between_members_as_percent_of_their_mean_size": 7.5}}}, {"quantity": "the energy to take off SrF₂(g), in eV", "methods_and_checks": ["r²SCAN+rVV10. Each value is one local removal from the lowest structure that a search found, with ligands from within 5 Å. What stays behind was only relaxed, so a value is an upper bound, and can jump by several eV between members with the atom that was within reach and how well its hole heals. All the methods share those structures, so their agreement doesn't make such a jump a trend in etching. None has been checked against a measurement. RPBE, rev-vdW-DF2 and HSE06 are single points on the r²SCAN+rVV10 structures and lattice, and of those only rev-vdW-DF2 has dispersion. The cell keeps the untreated lattice, so a modified layer can be strained. Energies have no zero-point, thermal or spin–orbit terms, and none is a barrier."], "members": [{"member": "0.8 per nm², or 1/4 for each (1×1) cell of the unreconstructed face (a tetragonal cell, with twice the cubic one's area)", "note": "Bonds cut: 5 Sr–O, 2 Sr–F and 3 Ti–F. It had none of its 2 ligands, and took 2 from other atoms.", "r²SCAN+rVV10": 6.16, "RPBE": 3.35, "rev-vdW-DF2": 5.34, "HSE06": 4.93}, {"member": "2.5 per nm², or 3/4 for each (1×1) cell of the unreconstructed face (a tetragonal cell, with twice the cubic one's area)", "note": "Bonds cut: 8 Sr–O and 2 Ti–F. It had none of its 2 ligands, and took 2 from other atoms.", "r²SCAN+rVV10": 5.27, "RPBE": 2.9, "rev-vdW-DF2": 4.63, "HSE06": 4.2}, {"member": "5.0 per nm², or 3/2 for each (1×1) cell of the unreconstructed face (a tetragonal cell, with twice the cubic one's area)", "note": "Bonds cut: 6 Sr–F and 2 Ti–F. It had 2 of its 2 ligands already. Its own record lists a doubt.", "r²SCAN+rVV10": 6.19, "RPBE": 3.97, "rev-vdW-DF2": 5.43, "HSE06": 5.38}, {"member": "7.4 per nm², or 9/4 for each (1×1) cell of the unreconstructed face (a tetragonal cell, with twice the cubic one's area)", "note": "Bonds cut: 4 Sr–F and 1 Ti–F. It had 2 of its 2 ligands already. Its own record lists a doubt.", "r²SCAN+rVV10": 4.58, "RPBE": 3.05, "rev-vdW-DF2": 4.05, "HSE06": 3.86}, {"member": "9.9 per nm², or 3 for each (1×1) cell of the unreconstructed face (a tetragonal cell, with twice the cubic one's area)", "note": "Bonds cut: 5 Sr–F. It had 2 of its 2 ligands already. Its own record lists a doubt.", "r²SCAN+rVV10": 4.63, "RPBE": 3.74, "rev-vdW-DF2": 4.34, "HSE06": 4.15}], "agreement": {"margin": 0.03, "all methods": {"on_each_member's_sign": {"agree": 5, "disagree": 0}, "on_each_pair's_order": {"agree": 6, "disagree": 3, "too_close_to_tell": 1}}, "RPBE against r²SCAN+rVV10": {"on_each_member's_sign": {"agree": 5, "disagree": 0}, "on_each_pair's_order": {"agree": 6, "disagree": 3, "too_close_to_tell": 1}, "mean_difference": -1.96, "mean_absolute_difference_as_percent_of_the_mean_size": 36.6, "mean_absolute_difference_in_changes_between_members_as_percent_of_their_mean_size": 98.5}, "rev-vdW-DF2 against r²SCAN+rVV10": {"on_each_member's_sign": {"agree": 5, "disagree": 0}, "on_each_pair's_order": {"agree": 9, "disagree": 0, "too_close_to_tell": 1}, "mean_difference": -0.608, "mean_absolute_difference_as_percent_of_the_mean_size": 11.3, "mean_absolute_difference_in_changes_between_members_as_percent_of_their_mean_size": 27.2}, "HSE06 against r²SCAN+rVV10": {"on_each_member's_sign": {"agree": 5, "disagree": 0}, "on_each_pair's_order": {"agree": 9, "disagree": 0, "too_close_to_tell": 1}, "mean_difference": -0.862, "mean_absolute_difference_as_percent_of_the_mean_size": 16.1, "mean_absolute_difference_in_changes_between_members_as_percent_of_their_mean_size": 38.9}}}, {"quantity": "the energy to take off TiF₄(g), in eV", "methods_and_checks": ["r²SCAN+rVV10. Each value is one local removal from the lowest structure that a search found, with ligands from within 5 Å. What stays behind was only relaxed, so a value is an upper bound, and can jump by several eV between members with the atom that was within reach and how well its hole heals. All the methods share those structures, so their agreement doesn't make such a jump a trend in etching. None has been checked against a measurement. RPBE, rev-vdW-DF2 and HSE06 are single points on the r²SCAN+rVV10 structures and lattice, and of those only rev-vdW-DF2 has dispersion. The cell keeps the untreated lattice, so a modified layer can be strained. Energies have no zero-point, thermal or spin–orbit terms, and none is a barrier."], "members": [{"member": "2.5 per nm², or 3/4 for each (1×1) cell of the unreconstructed face (a tetragonal cell, with twice the cubic one's area)", "note": "Bonds cut: 3 Ti–O, 4 Sr–F and 3 Ti–F. It had 3 of its 4 ligands, and took 1 from other atoms.", "r²SCAN+rVV10": 5.87, "RPBE": 3.23, "rev-vdW-DF2": 5.06, "HSE06": 4.63}, {"member": "5.0 per nm², or 3/2 for each (1×1) cell of the unreconstructed face (a tetragonal cell, with twice the cubic one's area)", "note": "Bonds cut: 3 Ti–O, 5 Sr–F and 3 Ti–F. It had 3 of its 4 ligands, and took 1 from other atoms. Its own record lists a doubt.", "r²SCAN+rVV10": 6.52, "RPBE": 3.45, "rev-vdW-DF2": 5.58, "HSE06": 5.13}, {"member": "7.4 per nm², or 9/4 for each (1×1) cell of the unreconstructed face (a tetragonal cell, with twice the cubic one's area)", "note": "Bonds cut: 3 Ti–O, 4 Ti–F and 6 Sr–F. It had 3 of its 4 ligands, but by the net change it left 1 of those behind, and took 2 from other atoms. Its own record lists a doubt.", "r²SCAN+rVV10": 5.6, "RPBE": 2.71, "rev-vdW-DF2": 4.66, "HSE06": 4.3}, {"member": "9.9 per nm², or 3 for each (1×1) cell of the unreconstructed face (a tetragonal cell, with twice the cubic one's area)", "note": "Bonds cut: 3 Ti–O, 5 Sr–F and 1 Ti–F. It had 3 of its 4 ligands, and took 1 from other atoms. Its own record lists a doubt.", "r²SCAN+rVV10": 3.7, "RPBE": 1.77, "rev-vdW-DF2": 3.11, "HSE06": 2.79}], "agreement": {"margin": 0.03, "all methods": {"on_each_member's_sign": {"agree": 4, "disagree": 0}, "on_each_pair's_order": {"agree": 6, "disagree": 0}}, "RPBE against r²SCAN+rVV10": {"on_each_member's_sign": {"agree": 4, "disagree": 0}, "on_each_pair's_order": {"agree": 6, "disagree": 0}, "mean_difference": -2.63, "mean_absolute_difference_as_percent_of_the_mean_size": 48.5, "mean_absolute_difference_in_changes_between_members_as_percent_of_their_mean_size": 42.0}, "rev-vdW-DF2 against r²SCAN+rVV10": {"on_each_member's_sign": {"agree": 4, "disagree": 0}, "on_each_pair's_order": {"agree": 6, "disagree": 0}, "mean_difference": -0.82, "mean_absolute_difference_as_percent_of_the_mean_size": 15.1, "mean_absolute_difference_in_changes_between_members_as_percent_of_their_mean_size": 13.5}, "HSE06 against r²SCAN+rVV10": {"on_each_member's_sign": {"agree": 4, "disagree": 0}, "on_each_pair's_order": {"agree": 6, "disagree": 0}, "mean_difference": -1.21, "mean_absolute_difference_as_percent_of_the_mean_size": 22.3, "mean_absolute_difference_in_changes_between_members_as_percent_of_their_mean_size": 17.2}}}]}